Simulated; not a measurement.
{"formula": "Co5AuS8", "space_group": "F-43m", "property": "plasma frequency and Fermi velocity", "method": {"name": "r²SCAN", "program": "The DFT code and BoltzTraP2 26.3.1", "known_error": "In our tests on 28 metals, its plasma frequencies missed the measured ones by 13% in the median and were mostly too high, most of all in the magnets Fe and FeSn, at 1.7 and 2.6 times the measured."}, "notes": ["BoltzTraP2 interpolated the bands from 45 irreducible k-points. The sums over the Fermi surface are at 300 K, without spin–orbit coupling. The plasma frequency is Drude's, unscreened. All electrons are taken to have one mean free path λ, which isn't calculated. Correlations that make electrons heavier are left out.", "These are the figures of the magnetic order that is given, and can change much with that order.", "The remaining notes are on the crystal's structure and ground state.", "Without a U, r²SCAN can turn an insulating sulfide or selenide with moments into a metal, as r²SCAN did GaV₄S₈ in our tests, though most such metals had no gap in HSE06 either.", "r²SCAN can give a metal moments that are too large, or that the real one lacks, and can choose the wrong order."], "caution": "The crystal's structure or ground state is in some doubt; see the notes after the results.", "structure": {"cell": {"a": 9.559}, "sites": [["Au", "4a", 0, 0, 0], ["Co", "4c", 0.25, 0.25, 0.25], ["Co", "16e", 0.6257, 0.6257, 0.6257], ["S", "16e", 0.3865, 0.3865, 0.3865], ["S", "16e", 0.8572, 0.8572, 0.8572]], "relaxed_in": "r²SCAN", "starting_structure": "a guess, made by putting other elements into a known structure and scaling its cell"}, "values": {"plasma_frequency_eV": 1.79, "rms_fermi_velocity_1e5_m_per_s": 2.57, "resistivity_times_mean_free_path_1e-16_ohm_m2": 42.0, "spin_polarisation_of_current_percent": 100}, "ground_state": {"method": "r²SCAN", "program": "dft", "energy_above_hull_meV_per_atom": 40, "magnetic_order": "ferromagnetic"}, "notes_on_the_results": {"notes": ["The mean plasma frequency is 1.79 eV for the majority spin and 0.08 eV for the minority spin, which add in squares. In these sums the two spins have 0.29 and 0.00 states per eV and atom. With one relaxation time, the current's spin polarisation is 100%, in favour of the majority spin.", "The remaining notes are on the crystal's structure and ground state.", "The Co ions lie on a symmetry axis and, by a rough count from the net moment, may have their d level partly filled. Uniform strains that split it led to no clearly lower state, but no run started from a Jahn–Teller distortion that alternates from ion to ion. So r²SCAN could have missed a gap that needs such a distortion, or an order of the orbitals or charges."]}, "run_times": {"this_property": ["r²SCAN single point with band energies, 3 runs (14 atoms, 8×8×8 k-mesh, spin-polarised): from 19 s (bands at 45 k-points) to 54 s (bands at 320 k-points) on 16 vCPUs (AMD EPYC), summing to 93 s.", "BoltzTraP2, band interpolation and Boltzmann transport, 2 runs (14 atoms): 4 s (9 bands, 20 irreducible k-points) and 4 s (10 bands, 45 irreducible k-points) on 4 vCPUs (Intel Xeon).", "Together these used 25 vCPU-minutes."]}}